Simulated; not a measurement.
{"formula": "Gd3Rh2Ag", "space_group": "P4/mmm", "property": "Bader charges", "method": {"name": "r²SCAN, with Bader's analysis of the density", "program": "our DFT code", "known_error": "In our tests on over 100 crystals, our DFT code's and VASP's mean charges of an element differed by 0.01 e in the median, and by about 0.3 e at most, in perchlorates, where our DFT code's match a calculation with all the electrons."}, "notes": ["A Bader charge is not an oxidation state: in a salt it's usually smaller, and in an alloy it also counts how the atoms share the space.", "Our own script averages the atoms' charges, and gives any maximum of the density on a bond between two like atoms of a non-metal or metalloid to those atoms.", "Electrons between the atoms, as in an electride, count as an atom's unless the density has a maximum there.", "The remaining notes are on the crystal's structure and ground state.", "r²SCAN can choose the wrong magnetic order in a metal."], "caution": "The crystal's structure or ground state is in some doubt; see the notes after the results.", "values": {"mean_charges_e": {"Gd": 1.42, "Rh": -1.58, "Ag": -1.1}, "mean_basin_volumes_Å3": {"Gd": 17.7, "Rh": 25.3, "Ag": 27.1}}, "structure": {"cell": {"a": 3.468, "c": 10.871}, "sites": [["Gd", "1a", 0, 0, 0], ["Gd", "2g", 0, 0, 0.3139], ["Rh", "2h", 0.5, 0.5, 0.1615], ["Ag", "1d", 0.5, 0.5, 0.5]], "relaxed_in": "r²SCAN", "starting_structure": "a guess, made by putting other elements into another crystal's structure, and relaxing or resizing it with learned potentials"}, "ground_state": {"method": "r²SCAN", "program": "our DFT code", "energy_above_hull_meV_per_atom": 0, "magnetic_order": "ferromagnetic", "kind_of_order_is_decided_in_this_method": false}, "notes_on_the_results": {"notes": ["The remaining notes are on the crystal's structure and ground state.", "The magnetic order is undecided, since the lowest states are too close to rank with confidence."]}, "run_times": {"this_property": ["Our DFT code, r²SCAN single point with Bader charges (6 atoms, 800 k-points, spin-polarised): 3.0 min on 4 vCPUs (Intel Xeon)."]}}